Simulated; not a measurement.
{"subject": "Diffusion of Te along the Σ11 (113)[1-10] symmetric tilt boundary of Rh (fcc)", "series": ["Solutes and the host's own atoms diffusing along the Σ11 (113)[1-10] symmetric tilt boundary of Rh (fcc), in which the moving element changes", "Diffusion of Te along grain boundaries of Rh (fcc), in which the boundary changes", "Diffusion of Te along the Σ11 (113)[1-10] symmetric tilt boundary of metals, in which the host changes"], "method": "Plane-wave PAW r²SCAN, at a cutoff of 450 eV, with no spin–orbit coupling, zero-point energy, tunnelling or entropy. The periodic cell has 168 sites and one defect, 8.9 Å from its images. Its size is fixed, as are the atoms at its second boundary, 13.9 Å away. The perfect crystal's cell has 108 sites, and meshes that are about as dense. A learned potential proposed the defect's forms and the hops between them, some of several atoms at once, within about 4.5 Å of the boundary. An optimiser of ours then relaxed on r²SCAN's forces the forms that might be lowest, and the forms and saddles of the lowest routes, aiming at 0.03 eV/Å, on 5 k-points and with a Gaussian smearing of 0.25 eV. Those runs had no spin. It passed by those of the host's hops that the potential, corrected by the case's DFT results, put about 0.3 eV or more under their route's top. Hops in which atoms pass from site to site in a ring round the cell were left out. Each relaxed hop was traced from end to end, in steps that move no atom by more than about 1 Å, so a short one may have no points but its ends and its top. No frequencies were calculated. Each energy is a single point on 24 k-points, with a search for lower electronic states, extrapolated from a smearing of 0.15 eV. There the program solves a few k-points and interpolates to the rest, and the search's trials take a coarser mesh. The other methods are such single points on r²SCAN's deciding structures, on 24 k-points, scaled to their own volume of Rh: PBEsol (360 eV, lengths × 0.9943) and RPBE (360 eV, lengths × 1.0142). Lengths, charges and moments are r²SCAN's. A route is a chain of hops that carries Te on without end, at least partly along the named direction, and its migration barrier is its highest point over that defect's lowest form. A guest and its vacancy or extra atom travel together, within about half the cell's width, so routes on which they part are left out. Each activation energy counts from the lowest state in its own cell, so where the boundary binds the mover it can have a higher one than the crystal and still carry more. An activation energy adds the cost of forming that defect from the lowest state of Te in the same cell, with the host's atoms taken from or given to the perfect crystal.", "known_errors": "In random cases without a gap, a second search, twice as hard and on another potential, changed the easiest direction's value by 0.03 eV on average (2% of the mean value), and by over 0.1 eV in 4 of 32, and the other direction's by 0.02 eV on average (1% of the mean value), and by over 0.1 eV in 3 of 32. In tests, mostly of metals' grain boundaries, a new search in a cell of about twice the area changed the easiest direction's value by 0.15 eV on average (8% of the mean value), and by over 0.1 eV in 7 of 12, and the other direction's by 0.13 eV on average (6% of the mean value), and by over 0.1 eV in 3 of 11. One ordered boundary or interface at 0 K isn't a real one, which is more disordered and has many routes.", "lab_check": "This sort missed its lab check, of activation energies in metals. Differences between guests in one metal were off by 0.41 eV, or 148% of their measured size. Differences between metals' self-diffusion were off by 0.50 eV, or 54% of their measured size. Most guests' measurements are of the triple product, which includes segregation, and were compared with the route's top over the guest in the perfect crystal. The median of three of our higher-energy boundaries stood for a polycrystal. Each was taken in its easiest direction, though a real polycrystal needs the harder ones too.", "clean_boundary": {"method": "r²SCAN", "crystal": "fcc", "sigma": 11, "disorientation_deg": 50.48, "energy_J_m2": 0.515, "excess_volume_A": 0.12, "work_of_separation_J_m2": 4.86, "roomiest_hole_radius_A": 2.05, "roomiest_hole_radius_in_the_bulk_A": 1.9, "repeat_in_coincidence_cells": 1, "found_by": "A search of 3,020 trials on interatomic potentials, ranked by the learned PET-MAD, varied the grains' slide, the boundary's number of atoms and its repeat, at the crystal's composition. r²SCAN relaxed the lowest candidates, and this is the lowest of those that ended soundly, or the simplest that ties with it."}, "in_the_perfect_crystal": [{"defect": "Te on a site", "searched": {"PET-MAD": {"starts": 5, "forms": 1}, "r²SCAN": {"forms": 1}}, "forms": [{"form": "A", "Te": {"neighbours_A": {"Rh": [2.73, 2.73, 2.73, 2.73, 2.73, 2.73, 2.73, 2.73, 2.73, 2.73, 2.73, 2.73]}, "next_atom_beyond_those_A": 3.8, "Voronoi_volume_A3": 14.4, "from_the_nearest_Rh_site_A": 0.0, "Bader_charge_e": 0.45}, "over_the_lowest_form_eV": {"r²SCAN": 0.0}}], "lowest_form_over_the_lowest_state_of_Te_here_eV": {"r²SCAN": 0.0, "PBEsol": 0.0, "RPBE": 0.0}}, {"defect": "Te in place of Rh, with one Rh vacancy", "searched": {"PET-MAD": {"starts": 20, "forms": 4, "paths": 9}, "r²SCAN": {"forms": 1, "paths": 2, "further_tops_looked_at": 1}}, "forms": [{"form": "A", "Te": {"neighbours_A": {"Rh": [2.65, 2.65, 2.65, 2.65, 2.74, 2.74, 2.8, 2.8, 2.8, 2.8, 2.85]}, "next_atom_beyond_those_A": 3.68, "Voronoi_volume_A3": 15.7, "from_the_nearest_Rh_site_A": 0.16, "Bader_charge_e": 0.42}, "emptiest_Rh_site_before_it_was_emptied": {"neighbours_A": {"Rh": [2.69, 2.69, 2.69, 2.69, 2.69, 2.69, 2.69, 2.69, 2.69, 2.69, 2.69, 2.69]}, "next_atom_beyond_those_A": 3.8, "Voronoi_volume_A3": 13.7}, "nearest_atom_to_that_site_now_A": 2.53, "Te_to_that_A": 2.53, "over_the_lowest_form_eV": {"r²SCAN": 0.0}}], "lowest_form_over_the_lowest_state_of_Te_here_eV": {"r²SCAN": 1.23, "PBEsol": 1.45, "RPBE": 1.16}, "main_hops": [{"hop": 1, "between_forms": ["A", "A"], "atoms_that_move_A": [["Te", 2.38]], "Te_at_the_top": {"neighbours_A": {"Rh": [2.47, 2.47, 2.47, 2.47]}, "next_atom_beyond_those_A": 2.99, "Voronoi_volume_A3": 17.7, "Bader_charge_e": 0.52}, "top_over_its_two_ends_eV": {"r²SCAN": [0.86, 0.86]}, "top_over_the_lowest_form_eV": {"r²SCAN": 0.86}}, {"hop": 2, "between_forms": ["A", "A"], "atoms_that_move_A": [["Rh", 2.7]], "Rh_at_the_top": {"neighbours_A": {"Te": [2.47], "Rh": [2.49, 2.49, 2.5, 2.93, 2.93, 2.94, 2.94]}, "next_atom_beyond_those_A": 3.52, "Voronoi_volume_A3": 17.6, "Bader_charge_e": -0.02}, "top_over_its_two_ends_eV": {"r²SCAN": [1.9, 1.9]}, "top_over_the_lowest_form_eV": {"r²SCAN": 1.9}}], "lowest_route_in_any_direction": {"hops_in_a_repeat": 4, "repeat_A": 2.69, "highest_hop": 2, "migration_barrier_eV": {"r²SCAN": 1.9, "PBEsol": 2.05, "RPBE": 1.75}}}, {"defect": "Te as an interstitial, or on a site beside an interstitial Rh atom", "not_calculated": "The learned potential put this defect's forms, and any routes that it found, over 1 eV above another's."}], "at_the_boundary": [{"defect": "Te on a site", "searched": {"PET-MAD": {"starts": 20, "forms": 4}, "r²SCAN": {"forms": 2}}, "forms": [{"form": "A", "Te": {"height_A": 1.25, "neighbours_A": {"Rh": [2.54, 2.69, 2.69, 2.69, 2.72, 2.72, 2.73, 2.73, 2.8, 2.8, 2.81]}, "next_atom_beyond_those_A": 3.7, "Voronoi_volume_A3": 14.8, "from_the_nearest_Rh_site_A": 0.02, "Bader_charge_e": 0.45}, "over_the_lowest_form_eV": {"r²SCAN": 0.0}}], "lowest_form_over_the_lowest_state_of_Te_here_eV": {"r²SCAN": 0.0, "PBEsol": 0.0, "RPBE": 0.0}}, {"defect": "Te in place of Rh, with one Rh vacancy", "searched": {"PET-MAD": {"starts": 103, "forms": 75, "paths": 208}, "r²SCAN": {"forms": 10, "paths": 9, "further_tops_looked_at": 2}}, "forms": [{"form": "A", "Te": {"height_A": 0.9, "neighbours_A": {"Rh": [2.63, 2.66, 2.66, 2.74, 2.74, 2.83, 2.83, 2.83, 2.97, 2.97]}, "next_atom_beyond_those_A": 3.47, "Voronoi_volume_A3": 17.6, "from_the_nearest_Rh_site_A": 0.37, "Bader_charge_e": 0.41}, "emptiest_Rh_site_before_it_was_emptied": {"height_A": 1.27, "neighbours_A": {"Rh": [2.53, 2.65, 2.65, 2.65, 2.65, 2.66, 2.69, 2.69, 2.74, 2.74, 2.74]}, "next_atom_beyond_those_A": 3.69, "Voronoi_volume_A3": 14.1}, "nearest_atom_to_that_site_now_A": 2.16, "Te_to_that_A": 2.16, "over_the_lowest_form_eV": {"r²SCAN": 0.0}}, {"form": "B", "Te": {"height_A": 1.27, "neighbours_A": {"Rh": [2.54, 2.62, 2.63, 2.68, 2.73, 2.75, 2.75, 2.81, 2.83, 2.87]}, "next_atom_beyond_those_A": 3.55, "Voronoi_volume_A3": 16.1, "from_the_nearest_Rh_site_A": 0.13, "Bader_charge_e": 0.43}, "emptiest_Rh_site_before_it_was_emptied": {"height_A": 1.27, "neighbours_A": {"Rh": [2.53, 2.65, 2.65, 2.65, 2.65, 2.66, 2.69, 2.69, 2.74, 2.74, 2.74]}, "next_atom_beyond_those_A": 3.69, "Voronoi_volume_A3": 14.1}, "nearest_atom_to_that_site_now_A": 2.43, "Te_to_that_A": 2.56, "over_the_lowest_form_eV": {"r²SCAN": 0.15}}, {"form": "C", "Te": {"height_A": 0.96, "neighbours_A": {"Rh": [2.48, 2.53, 2.57, 2.57, 2.6, 2.85, 2.86, 3.16, 3.17]}, "next_atom_beyond_those_A": 3.57, "Voronoi_volume_A3": 17.4, "from_the_nearest_Rh_site_A": 1.37, "Bader_charge_e": 0.46}, "emptiest_Rh_site_before_it_was_emptied": {"height_A": 1.27, "neighbours_A": {"Rh": [2.53, 2.65, 2.65, 2.65, 2.65, 2.66, 2.69, 2.69, 2.74, 2.74, 2.74]}, "next_atom_beyond_those_A": 3.69, "Voronoi_volume_A3": 14.1}, "nearest_atom_to_that_site_now_A": 1.39, "Te_to_that_A": 1.39, "over_the_lowest_form_eV": {"r²SCAN": 0.28}}, {"form": "D", "Te": {"height_A": 0.05, "neighbours_A": {"Rh": [2.68, 2.68, 2.7, 2.75, 2.76, 2.77, 2.79, 2.79, 2.8, 2.82, 2.84]}, "next_atom_beyond_those_A": 3.78, "Voronoi_volume_A3": 16.0, "from_the_nearest_Rh_site_A": 0.09, "Bader_charge_e": 0.36}, "emptiest_Rh_site_before_it_was_emptied": {"height_A": 1.27, "neighbours_A": {"Rh": [2.53, 2.65, 2.65, 2.65, 2.65, 2.66, 2.69, 2.69, 2.74, 2.74, 2.74]}, "next_atom_beyond_those_A": 3.69, "Voronoi_volume_A3": 14.1}, "nearest_atom_to_that_site_now_A": 2.43, "Te_to_that_A": 2.66, "over_the_lowest_form_eV": {"r²SCAN": 0.32}}, {"form": "E", "Te": {"height_A": 1.2, "neighbours_A": {"Rh": [2.52, 2.64, 2.66, 2.71, 2.74, 2.74, 2.76, 2.78, 2.8, 2.85]}, "next_atom_beyond_those_A": 3.58, "Voronoi_volume_A3": 16.1, "from_the_nearest_Rh_site_A": 0.13, "Bader_charge_e": 0.42}, "emptiest_Rh_site_before_it_was_emptied": {"height_A": 0.0, "neighbours_A": {"Rh": [2.69, 2.69, 2.72, 2.72, 2.72, 2.72, 2.74, 2.74, 2.74, 2.74, 2.74, 2.74]}, "next_atom_beyond_those_A": 3.84, "Voronoi_volume_A3": 14.5}, "nearest_atom_to_that_site_now_A": 2.62, "Te_to_that_A": 2.62, "over_the_lowest_form_eV": {"r²SCAN": 0.42}}, {"form": "F", "Te": {"height_A": 0.0, "neighbours_A": {"Rh": [2.7, 2.7, 2.75, 2.75, 2.75, 2.75, 2.8, 2.81, 2.81, 2.86, 2.86]}, "next_atom_beyond_those_A": 3.73, "Voronoi_volume_A3": 16.7, "from_the_nearest_Rh_site_A": 0.11, "Bader_charge_e": 0.37}, "emptiest_Rh_site_before_it_was_emptied": {"height_A": 0.0, "neighbours_A": {"Rh": [2.69, 2.69, 2.72, 2.72, 2.72, 2.72, 2.74, 2.74, 2.74, 2.74, 2.74, 2.74]}, "next_atom_beyond_those_A": 3.84, "Voronoi_volume_A3": 14.5}, "nearest_atom_to_that_site_now_A": 2.58, "Te_to_that_A": 2.58, "over_the_lowest_form_eV": {"r²SCAN": 0.49}}, {"form": "G", "Te": {"height_A": 1.24, "neighbours_A": {"Rh": [2.53, 2.68, 2.69, 2.69, 2.7, 2.71, 2.73, 2.75, 2.8, 2.8, 2.8]}, "next_atom_beyond_those_A": 3.71, "Voronoi_volume_A3": 14.7, "from_the_nearest_Rh_site_A": 0.04, "Bader_charge_e": 0.44}, "emptiest_Rh_site_before_it_was_emptied": {"height_A": 1.27, "neighbours_A": {"Rh": [2.53, 2.65, 2.65, 2.65, 2.65, 2.66, 2.69, 2.69, 2.74, 2.74, 2.74]}, "next_atom_beyond_those_A": 3.69, "Voronoi_volume_A3": 14.1}, "nearest_atom_to_that_site_now_A": 2.38, "Te_to_that_A": 3.66, "over_the_lowest_form_eV": {"r²SCAN": 0.54}}, {"form": "H", "Te": {"height_A": 0.02, "neighbours_A": {"Rh": [2.7, 2.71, 2.72, 2.74, 2.75, 2.75, 2.75, 2.77, 2.83, 2.84, 2.86, 2.86]}, "next_atom_beyond_those_A": 3.73, "Voronoi_volume_A3": 15.3, "from_the_nearest_Rh_site_A": 0.09, "Bader_charge_e": 0.39}, "emptiest_Rh_site_before_it_was_emptied": {"height_A": 1.27, "neighbours_A": {"Rh": [2.53, 2.65, 2.65, 2.65, 2.65, 2.66, 2.69, 2.69, 2.74, 2.74, 2.74]}, "next_atom_beyond_those_A": 3.69, "Voronoi_volume_A3": 14.1}, "nearest_atom_to_that_site_now_A": 2.41, "Te_to_that_A": 3.76, "over_the_lowest_form_eV": {"r²SCAN": 0.77}}], "lowest_form_over_the_lowest_state_of_Te_here_eV": {"r²SCAN": 0.93, "PBEsol": 1.08, "RPBE": 0.86}, "main_hops": [{"hop": 1, "between_forms": ["B", "C"], "atoms_that_move_A": [["Te", 1.27]], "Te_at_the_top": {"height_A": 1.09, "neighbours_A": {"Rh": [2.51, 2.52, 2.54, 2.57, 2.81, 2.82, 2.89]}, "next_atom_beyond_those_A": 3.21, "Voronoi_volume_A3": 17.2, "Bader_charge_e": 0.44}, "top_over_its_two_ends_eV": {"r²SCAN": [0.22, 0.09]}, "top_over_the_lowest_form_eV": {"r²SCAN": 0.37}}, {"hop": 2, "between_forms": ["D", "E"], "atoms_that_move_A": [["Te", 2.53]], "Te_at_the_top": {"height_A": 0.71, "neighbours_A": {"Rh": [2.44, 2.45, 2.46, 2.59, 2.89, 2.9, 2.91]}, "next_atom_beyond_those_A": 3.44, "Voronoi_volume_A3": 18.2, "Bader_charge_e": 0.48}, "top_over_its_two_ends_eV": {"r²SCAN": [0.91, 0.81]}, "top_over_the_lowest_form_eV": {"r²SCAN": 1.23}}, {"hop": 3, "between_forms": ["A", "G"], "atoms_that_move_A": [["Rh", 2.64]], "Rh_at_the_top": {"height_A": 1.02, "neighbours_A": {"Rh": [2.48, 2.58, 2.58, 2.68, 2.77, 2.93, 2.94], "Te": [2.52]}, "next_atom_beyond_those_A": 3.18, "Voronoi_volume_A3": 17.0, "Bader_charge_e": -0.03}, "top_over_its_two_ends_eV": {"r²SCAN": [1.25, 0.71]}, "top_over_the_lowest_form_eV": {"r²SCAN": 1.25}}, {"hop": 4, "between_forms": ["A", "one that isn't listed"], "atoms_that_move_A": [["Rh", 2.81]], "Rh_at_the_top": {"height_A": 0.71, "neighbours_A": {"Te": [2.42], "Rh": [2.48, 2.48]}, "next_atom_beyond_those_A": 2.87, "Voronoi_volume_A3": 18.6, "Bader_charge_e": -0.03}, "top_over_the_lowest_form_eV": {"r²SCAN": 2.05}}, {"hop": 5, "between_forms": ["F", "D"], "atoms_that_move_A": [["Rh", 2.78]], "Rh_at_the_top": {"height_A": 0.75, "neighbours_A": {"Rh": [2.43, 2.46, 2.49, 2.79, 2.85, 2.86], "Te": [2.6]}, "next_atom_beyond_those_A": 3.36, "Voronoi_volume_A3": 17.9, "Bader_charge_e": -0.0}, "top_over_its_two_ends_eV": {"r²SCAN": [1.59, 1.75]}, "top_over_the_lowest_form_eV": {"r²SCAN": 2.08}}, {"hop": 6, "between_forms": ["F", "H"], "atoms_that_move_A": [["Rh", 2.72]], "Rh_at_the_top": {"height_A": 0.61, "neighbours_A": {"Rh": [2.34, 2.46, 2.54, 2.75, 2.83]}, "next_atom_beyond_those_A": 3.02, "Voronoi_volume_A3": 18.2, "Bader_charge_e": 0.08}, "top_over_its_two_ends_eV": {"r²SCAN": [1.61, 1.33]}, "top_over_the_lowest_form_eV": {"r²SCAN": 2.1}}], "lowest_route_along_[1-10]": {"hops_in_a_repeat": 6, "repeat_A": {"[1-10]": 2.69, "[33-2]": 0.0}, "highest_hop": 3, "migration_barrier_eV": {"r²SCAN": 1.25, "PBEsol": 1.35, "RPBE": 1.16}}, "lowest_route_along_[33-2]": {"hops_in_a_repeat": 7, "repeat_A": {"[1-10]": 1.34, "[33-2]": 4.46}, "highest_hop": 6, "migration_barrier_eV": {"r²SCAN": 2.1, "PBEsol": 2.28, "RPBE": 1.95}}}, {"defect": "Te as an interstitial, or on a site beside an interstitial Rh atom", "not_calculated": "The learned potential put this defect's forms, and any routes that it found, over 1 eV above another's."}], "result": {"in the perfect crystal": {"carried_in_r²SCAN_by": "Te in place of Rh, with one Rh vacancy", "activation_energy_eV": {"r²SCAN": 3.14, "PBEsol": 3.51, "RPBE": 2.91}}, "along [1-10]": {"carried_in_r²SCAN_by": "Te in place of Rh, with one Rh vacancy", "activation_energy_eV": {"r²SCAN": 2.18, "PBEsol": 2.44, "RPBE": 2.02}}, "along [33-2]": {"carried_in_r²SCAN_by": "Te in place of Rh, with one Rh vacancy", "activation_energy_eV": {"r²SCAN": 3.03, "PBEsol": 3.36, "RPBE": 2.81}}, "segregation_energy_eV_negative_if_bound": {"r²SCAN": -0.47, "PBEsol": -0.5, "RPBE": -0.45}, "easiest_top_over_the_lowest_state_in_the_perfect_crystal_eV": {"r²SCAN": 1.71, "PBEsol": 1.94, "RPBE": 1.58}, "easiest_direction_less_the_perfect_crystal_eV": {"r²SCAN": -0.96, "PBEsol": -1.07, "RPBE": -0.89}, "agreement": "The methods agree on the sign. In r²SCAN, PBEsol and RPBE the activation energy is lower along the boundary. They span 0.18 eV, or 17% of the largest.", "with_the_segregation_energy_counted": {"about": "That difference plus the segregation energy is the change in the activation energy of the flux of Te, while it's dilute and in equilibrium with the perfect crystal. A strongly bound one soon fills its sites, and then gains less.", "easiest_direction_less_the_perfect_crystal_eV": {"r²SCAN": -1.43, "PBEsol": -1.57, "RPBE": -1.33}, "agreement": "The methods agree on the sign. In r²SCAN, PBEsol and RPBE that flux has a lower activation energy along the boundary. They span 0.24 eV, or 15% of the largest."}, "log10_rates": {"about": "The common logarithm of (kT/h) exp(−E/kT), per second, with that activation energy as E. The prefactor is assumed, and entropies and correlation are left out, so it may be off by a few powers of ten.", "at_100_C": {"easiest direction": {"r²SCAN": -16.6, "PBEsol": -20.1, "RPBE": -14.4, "spread": 5.7}, "perfect crystal": {"r²SCAN": -29.5, "PBEsol": -34.5, "RPBE": -26.4, "spread": 8.1}}, "at_400_C": {"easiest direction": {"r²SCAN": -3.2, "PBEsol": -5.1, "RPBE": -2.0, "spread": 3.1}, "perfect crystal": {"r²SCAN": -10.4, "PBEsol": -13.1, "RPBE": -8.6, "spread": 4.5}}}}, "structures": {"of": "Te in place of Rh, with one Rh vacancy, at the boundary, relaxed in r²SCAN", "cell_A": [[9.4061, 4.4566, 0.0], [0.0, 8.9132, 0.0], [0.0, 0.0, 27.7499]], "boundary_at_z_A": 13.87, "symbols": "Rh Rh Rh Rh Rh Rh Rh Rh Rh Rh Rh Rh Rh Rh Rh Rh Rh Rh Rh Rh Rh Rh Rh Rh Rh Rh Rh Rh Rh Rh Rh Rh Rh Rh Rh Rh Rh Rh Rh Rh Rh Rh Rh Rh Rh Rh Rh Rh Rh Rh Rh Rh Rh Rh Rh Rh Rh Rh Rh Rh Rh Rh Rh Rh Rh Rh Rh Rh Rh Rh Rh Rh Rh Rh Rh Rh Rh Rh Rh Rh Rh Rh Rh Rh Rh Rh Rh Rh Rh Rh Rh Rh Rh Rh Rh Rh Rh Rh Rh Rh Rh Rh Rh Rh Rh Rh Rh Rh Rh Rh Rh Rh Rh Rh Rh Rh Rh Rh Rh Rh Rh Rh Rh Rh Rh Rh Rh Rh Rh Rh Rh Rh Rh Rh Rh Rh Rh Rh Rh Rh Rh Rh Rh Rh Rh Rh Rh Rh Rh Rh Rh Rh Rh Rh Rh Rh Rh Rh Rh Rh Rh Rh Rh Rh Rh Rh Te", "lowest_form_A": [[1.34, 3.24, 0.0], [2.69, 1.21, 1.27], [2.69, 1.21, 26.48], [2.69, 7.7, 0.0], [4.03, 5.67, 1.27], [4.03, 5.67, 26.48], [4.03, 12.15, 0.0], [5.38, 10.12, 1.27], [5.38, 10.12, 26.48], [5.38, 7.7, 0.0], [6.72, 5.67, 1.27], [6.72, 5.67, 26.48], [6.72, 12.15, 0.0], [8.06, 10.12, 1.27], [8.06, 10.12, 26.48], [8.06, 7.7, 0.0], [9.41, 5.67, 1.27], [9.41, 5.67, 26.48], [9.41, 12.15, 0.0], [10.75, 10.12, 1.27], [10.75, 10.12, 26.48], [2.69, 3.65, 2.33], [1.34, 1.63, 3.51], [1.34, 4.05, 4.65], [2.68, 2.03, 5.79], [1.34, 0.0, 6.94], [1.34, 2.44, 8.09], [2.68, 0.42, 9.23], [2.68, 2.84, 10.36], [1.34, 0.81, 11.57], [2.73, 1.2, 13.91], [1.34, 0.84, 16.19], [2.66, 2.84, 17.36], [2.68, 0.42, 18.52], [1.34, 2.44, 19.66], [1.34, 0.0, 20.81], [2.68, 2.03, 21.96], [1.34, 4.05, 23.1], [1.34, 1.63, 24.24], [2.69, 3.65, 25.42], [4.03, 8.11, 2.33], [2.69, 6.09, 3.51], [2.69, 8.51, 4.65], [4.03, 6.48, 5.79], [2.69, 4.46, 6.94], [2.69, 6.89, 8.09], [4.03, 4.87, 9.23], [4.03, 7.3, 10.36], [2.7, 5.29, 11.54], [2.7, 7.71, 12.62], [4.03, 5.66, 13.89], [2.69, 7.72, 15.15], [2.67, 5.24, 16.2], [4.02, 7.29, 17.39], [4.03, 4.86, 18.52], [2.69, 6.89, 19.67], [2.68, 4.46, 20.81], [4.03, 6.48, 21.96], [2.69, 8.51, 23.1], [2.69, 6.08, 24.24], [4.03, 8.1, 25.42], [5.37, 12.56, 2.33], [4.03, 10.54, 3.51], [4.03, 12.97, 4.65], [5.37, 10.94, 5.8], [4.03, 8.92, 6.94], [4.03, 11.35, 8.08], [5.37, 9.32, 9.23], [5.38, 11.75, 10.37], [4.03, 9.73, 11.54], [4.06, 12.15, 12.62], [5.38, 10.13, 13.88], [4.03, 12.17, 15.17], [4.02, 9.74, 16.22], [5.37, 11.75, 17.39], [5.37, 9.31, 18.52], [4.03, 11.35, 19.66], [4.03, 8.91, 20.82], [5.37, 10.94, 21.95], [4.03, 12.97, 23.1], [4.03, 10.54, 24.24], [5.37, 12.56, 25.42], [6.72, 8.11, 2.33], [5.38, 6.09, 3.51], [5.37, 8.51, 4.65], [6.72, 6.49, 5.8], [5.38, 4.46, 6.94], [5.37, 6.89, 8.08], [6.72, 4.86, 9.23], [6.71, 7.3, 10.37], [5.38, 5.27, 11.55], [5.36, 7.71, 12.61], [6.7, 5.68, 13.88], [5.37, 7.72, 15.15], [5.37, 5.27, 16.21], [6.72, 7.29, 17.39], [6.72, 4.86, 18.52], [5.38, 6.89, 19.67], [5.37, 4.46, 20.81], [6.72, 6.48, 21.95], [5.37, 8.51, 23.1], [5.38, 6.08, 24.24], [6.72, 8.11, 25.42], [8.06, 12.56, 2.33], [6.72, 10.54, 3.51], [6.72, 12.97, 4.65], [8.06, 10.94, 5.79], [6.72, 8.92, 6.94], [6.72, 11.35, 8.08], [8.06, 9.32, 9.23], [8.06, 11.76, 10.36], [6.72, 9.73, 11.55], [6.73, 12.17, 12.62], [8.06, 10.12, 13.89], [6.72, 12.17, 15.15], [6.72, 9.73, 16.21], [8.07, 11.74, 17.39], [8.06, 9.32, 18.52], [6.72, 11.34, 19.67], [6.72, 8.91, 20.81], [8.06, 10.94, 21.96], [6.72, 12.97, 23.1], [6.72, 10.54, 24.24], [8.06, 12.56, 25.42], [9.4, 8.11, 2.33], [8.06, 6.09, 3.51], [8.06, 8.51, 4.65], [9.41, 6.49, 5.79], [8.06, 4.46, 6.94], [8.06, 6.89, 8.08], [9.41, 4.87, 9.23], [9.4, 7.3, 10.36], [8.06, 5.28, 11.54], [8.03, 7.7, 12.62], [9.35, 5.66, 13.91], [8.06, 7.71, 15.17], [8.07, 5.29, 16.22], [9.43, 7.3, 17.36], [9.41, 4.87, 18.52], [8.07, 6.89, 19.66], [8.06, 4.46, 20.82], [9.41, 6.48, 21.96], [8.06, 8.51, 23.1], [8.06, 6.09, 24.24], [9.4, 8.11, 25.42], [10.75, 12.56, 2.33], [9.4, 10.54, 3.51], [9.4, 12.97, 4.65], [10.75, 10.94, 5.79], [9.4, 8.92, 6.94], [9.4, 11.35, 8.09], [10.75, 9.33, 9.24], [10.75, 11.75, 10.38], [9.39, 9.74, 11.54], [9.4, 12.16, 12.62], [10.75, 10.18, 13.9], [9.4, 12.17, 15.15], [9.42, 9.7, 16.2], [10.75, 11.75, 17.37], [10.75, 9.33, 18.5], [9.4, 11.35, 19.67], [9.41, 8.92, 20.81], [10.75, 10.94, 21.96], [9.4, 12.97, 23.1], [9.4, 10.54, 24.24], [10.75, 12.56, 25.42], [1.34, 3.26, 12.98]], "top_of_the_easiest_route_A": [[1.34, 3.24, 0.0], [2.69, 1.21, 1.27], [2.69, 1.21, 26.48], [2.69, 7.7, 0.0], [4.03, 5.67, 1.27], [4.03, 5.67, 26.48], [4.03, 12.15, 0.0], [5.38, 10.12, 1.27], [5.38, 10.12, 26.48], [5.38, 7.7, 0.0], [6.72, 5.67, 1.27], [6.72, 5.67, 26.48], [6.72, 12.15, 0.0], [8.06, 10.12, 1.27], [8.06, 10.12, 26.48], [8.06, 7.7, 0.0], [9.41, 5.67, 1.27], [9.41, 5.67, 26.48], [9.41, 12.15, 0.0], [10.75, 10.12, 1.27], [10.75, 10.12, 26.48], [2.68, 3.65, 2.33], [1.34, 1.62, 3.51], [1.34, 4.04, 4.65], [2.68, 2.01, 5.79], [1.34, -0.02, 6.94], [1.34, 2.41, 8.1], [2.68, 0.38, 9.23], [2.7, 2.8, 10.38], [1.34, 0.75, 11.55], [2.79, 1.02, 13.84], [1.38, 0.92, 16.16], [2.71, 2.88, 17.42], [2.7, 0.46, 18.52], [1.35, 2.46, 19.67], [1.35, 0.03, 20.81], [2.69, 2.04, 21.97], [1.35, 4.07, 23.1], [1.34, 1.64, 24.24], [2.69, 3.65, 25.42], [4.03, 8.1, 2.33], [2.68, 6.08, 3.51], [2.68, 8.5, 4.65], [4.02, 6.47, 5.79], [2.68, 4.44, 6.94], [2.68, 6.87, 8.08], [4.02, 4.84, 9.24], [4.02, 7.26, 10.36], [2.7, 5.24, 11.55], [2.68, 7.63, 12.61], [4.02, 5.62, 13.92], [2.7, 7.72, 15.17], [2.7, 5.37, 16.31], [4.05, 7.35, 17.4], [4.06, 4.9, 18.52], [2.69, 6.92, 19.67], [2.69, 4.48, 20.82], [4.04, 6.5, 21.96], [2.69, 8.52, 23.11], [2.69, 6.09, 24.24], [4.03, 8.11, 25.42], [5.37, 12.56, 2.33], [4.03, 10.53, 3.51], [4.03, 12.96, 4.65], [5.36, 10.93, 5.8], [4.02, 8.9, 6.94], [4.03, 11.32, 8.08], [5.36, 9.3, 9.23], [5.35, 11.73, 10.39], [4.03, 9.69, 11.55], [4.06, 12.11, 12.77], [5.41, 10.12, 13.89], [2.44, 12.26, 14.9], [4.03, 9.82, 16.18], [5.36, 11.78, 17.37], [5.38, 9.36, 18.53], [4.04, 11.38, 19.67], [4.04, 8.94, 20.82], [5.38, 10.96, 21.96], [4.04, 12.98, 23.1], [4.03, 10.55, 24.24], [5.38, 12.57, 25.42], [6.72, 8.1, 2.33], [5.37, 6.08, 3.51], [5.37, 8.5, 4.64], [6.71, 6.47, 5.79], [5.37, 4.44, 6.94], [5.36, 6.87, 8.08], [6.7, 4.84, 9.24], [6.69, 7.26, 10.36], [5.36, 5.23, 11.57], [5.34, 7.66, 12.62], [6.69, 5.65, 13.9], [5.38, 7.72, 15.15], [5.37, 5.27, 16.21], [6.72, 7.31, 17.39], [6.74, 4.88, 18.52], [5.39, 6.92, 19.67], [5.38, 4.48, 20.82], [6.73, 6.5, 21.95], [5.38, 8.52, 23.11], [5.38, 6.1, 24.24], [6.72, 8.11, 25.42], [8.06, 12.56, 2.33], [6.71, 10.53, 3.51], [6.71, 12.95, 4.65], [8.05, 10.92, 5.79], [6.71, 8.9, 6.93], [6.71, 11.32, 8.09], [8.04, 9.3, 9.23], [8.04, 11.74, 10.37], [6.7, 9.7, 11.55], [6.71, 12.13, 12.63], [8.07, 10.11, 13.9], [6.69, 12.18, 15.16], [6.71, 9.76, 16.21], [8.07, 11.76, 17.38], [8.06, 9.33, 18.52], [6.72, 11.37, 19.67], [6.72, 8.94, 20.82], [8.06, 10.96, 21.95], [6.72, 12.98, 23.11], [6.72, 10.55, 24.24], [8.06, 12.57, 25.42], [9.4, 8.1, 2.33], [8.06, 6.08, 3.51], [8.06, 8.5, 4.64], [9.4, 6.47, 5.8], [8.05, 4.44, 6.94], [8.04, 6.86, 8.07], [9.39, 4.84, 9.22], [9.36, 7.26, 10.33], [8.05, 5.24, 11.55], [7.99, 7.67, 12.64], [9.36, 5.64, 13.89], [8.06, 7.72, 15.18], [8.08, 5.3, 16.21], [9.44, 7.32, 17.36], [9.42, 4.89, 18.51], [8.07, 6.92, 19.66], [8.07, 4.48, 20.81], [9.41, 6.5, 21.96], [8.06, 8.52, 23.11], [8.06, 6.1, 24.24], [9.41, 8.11, 25.42], [10.75, 12.56, 2.33], [9.4, 10.53, 3.51], [9.4, 12.95, 4.65], [10.74, 10.92, 5.79], [9.4, 8.9, 6.94], [9.39, 11.32, 8.09], [10.74, 9.3, 9.24], [10.74, 11.71, 10.36], [9.38, 9.74, 11.55], [9.39, 12.13, 12.62], [10.76, 10.17, 13.93], [9.41, 12.19, 15.16], [9.43, 9.72, 16.21], [10.76, 11.8, 17.39], [10.74, 9.36, 18.52], [9.41, 11.37, 19.67], [9.41, 8.94, 20.81], [10.75, 10.96, 21.96], [9.41, 12.98, 23.1], [9.41, 10.55, 24.24], [10.75, 12.57, 25.42], [1.23, 3.2, 12.68]]}, "run_times": ["search for forms and paths on the learned potential PET-MAD, 12 runs (107 to 168 atoms): 2 to 4,912 s each on 8 vCPUs (AMD EPYC, Intel Xeon).", "search for forms and paths on the learned potential PET-MAD, 2 runs (167 to 169 atoms): 613 to 6,704 s each on 16 vCPUs (Intel Xeon).", "force constants on the learned potential PET-MAD, from which DFT's optimiser starts, 9 runs (167 to 168 atoms): 48 to 189 s each on 8 vCPUs (AMD EPYC, Intel Xeon).", "r²SCAN relaxations of forms, paths and saddles in the DFT code, 10 runs (167 to 168 atoms): 15 to 99 s each on one H100.", "r²SCAN single point, with a search for lower electronic states, in the DFT code, 19 runs (107 to 168 atoms): 34 to 84 s each on one H100.", "PBEsol stresses of the perfect crystal, for its lattice, in the DFT code (1 atoms): 6 s on 16 vCPUs (AMD EPYC).", "PBEsol single point, with a search for lower electronic states, in the DFT code, 6 runs (167 to 168 atoms): 30 to 37 s each on one H100.", "RPBE stresses of the perfect crystal, for its lattice, in the DFT code (1 atoms): 5 s on 16 vCPUs (AMD EPYC).", "RPBE single point, with a search for lower electronic states, in the DFT code, 5 runs (167 to 168 atoms): 33 to 38 s each on one H100.", "r²SCAN single point, with a search for lower electronic states, in the DFT code, 2 runs (108 to 168 atoms): 39 to 84 s each on one H200.", "RPBE single point, with a search for lower electronic states, in the DFT code (168 atoms): 39 s on one H200.", "r²SCAN relaxations of forms, paths and saddles in the DFT code, 4 runs (107 to 108 atoms): 349 to 684 s each on 8 vCPUs (AMD EPYC 9755).", "PBEsol single point, with a search for lower electronic states, in the DFT code, 4 runs (107 to 108 atoms): 139 to 492 s each on 8 vCPUs (AMD EPYC, AMD EPYC 9755).", "RPBE single point, with a search for lower electronic states, in the DFT code, 4 runs (107 to 108 atoms): 259 to 496 s each on 8 vCPUs (AMD EPYC, AMD EPYC 9755)."]}